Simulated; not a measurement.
{"material": "P6/mmm BaAg₅(11-21) on Pna2₁ ZnGeN₂(010)", "family": "metals on semiconductors and insulators", "design": {"substrate": "ZnGeN2", "film": "BaAg5", "fit": 1}, "method": "One abrupt interface between two stoichiometric slabs in vacuum, at 0 K, with the film strained to the substrate. Indices are on the axes of each space group's standard setting. Each crystal was relaxed beforehand in r²SCAN+rVV10 in VASP. The learned potential PET-MAD ranked its faces and endings, and with D3 chose the arrangement, and but for magnetic metals and some other magnets set the film's thinning and inner displacements and each slab's far face, which DFT holds as they are. r²SCAN+rVV10 in our DFT code (PAW, 480 eV, dipole correction) relaxed up to 6 Å on each side of the interface, and the same atoms of each slab alone, for up to three pairs of endings. The values are those of the pair with the highest work of separation less the cost of its two cuts, which is the potential's less what the bare slabs gain in DFT. Band edges are those of the unstrained bulk crystals in HSE06, plus any spin–orbit shift from r²SCAN in VASP, lined up by the atoms' potentials in each slab's middle, and followed to the interface along any field there.", "check_against_measurements": {"summary": "The barriers were compared with published measurements on 249 pairs, whatever face was measured and with a pair's two barriers related by its measured gap, and were 0.45 eV off for electrons and 0.53 for holes (root mean square), with the largest misses on wide gaps. Their differences between two substrates under one metal beat predicting none, though for electrons only narrowly without the gaps of over 5 eV, but those between two metals on one substrate didn't: they were 0.44 eV off against 0.38, though 70% of those measured at 0.2 eV or more had the right sign. The works were compared with those of 62 pairs, mostly from liquid drops on ceramics or glass and then raised by 28% (the median by which the solid metals' calculated surface energies exceed their liquids' measured surface tensions), and were 0.76 J/m² too high on average, most of all on nitrides, SiC and diamond, and their differences were worse than predicting none (1.04 against 0.54 J/m²). The dipole is unchecked. Where two metals' barriers were calculated to differ by 0.65 eV or more, the measured difference was typically a third of that, so a ranking of metals is the calculation's, and may not hold in real contacts. The 25 electron barriers that were calculated at 0.6 eV or less, with 1.5 eV or more for holes, were 0.5 eV too low on average. About a fifth of the library was added after this comparison: most of its magnets, ordered alloys and semimetals, every crystal of over 24 atoms, and those with Pr, Nd or a noble gas. Eleven electron barriers with those metals, seven of them Cr's, were then 0.77 eV off, or 0.43 without Cr on BN, which was 2.2 eV too low. Three more were stopped unfinished.", "properties": {"electron barrier": {"bar": "missed, with an error in a change of substrate of 0.63 eV, against a bar of 0.40 and 1.31 for predicting no change", "least_change_taken_as_resolved": "0.65 eV"}, "hole barrier": {"bar": "missed, with an error in a change of substrate of 0.80 eV, against a bar of 0.40 and 1.71 for predicting no change", "least_change_taken_as_resolved": "0.8 eV"}}, "failed": {"a barrier's change between two metals on one substrate": "an error of 0.44 eV, against a bar of 0.40 and 0.38 for predicting no change", "work of separation": "an error in a change of 1.04 J/m², against a bar of 0.45 and 0.54 for predicting no change"}}, "known_limit": "Against measurements of liquid metals on crystals with a gap, this method's works of separation did worse than predicting no change. They are those of ideal, clean faces, and can be many times the measured ones, above all on diamond, SiC and nitrides.", "warnings": ["Nothing tests how far the two crystals would react in time, or whether this interface could be grown. Other faces, endings or oxygen contents can give very different values."], "substrate": {"formula": "ZnGeN2", "space_group": "Pna2_1", "lattice_lengths_A": [5.439, 6.42, 5.182], "face": "(010)", "cells_in_the_ending": 1, "outer_planes_before_relaxing": "ZnGeN₂, ZnGeN₂ at 1.7 Å", "on_the_relaxed_bare_face": "each element's outermost atom lies at a depth of 0.0 Å for N, 0.3 Å for Zn and 0.4 Å for Ge", "hse06_gap_eV": 3.26, "r2scan_rvv10_gap_without_spin_orbit_coupling_eV": 2.27, "spin_orbit_coupling_included": true, "bare_ionisation_energy_eV": 6.92, "bare_electron_affinity_eV": 3.66}, "film": {"formula": "BaAg5", "space_group": "P6/mmm", "lattice_lengths_A": [5.825, 5.825, 4.541], "face": "(11-21)", "cells_in_the_ending": 1, "outer_planes_before_relaxing": "BaAg₄, Ag at 1.2 Å, BaAg₄ at 2.5 Å", "on_the_relaxed_bare_face": "each element's outermost atom lies at a depth of 0.0 Å for Ba and 0.2 Å for Ag", "note": "The lattice lengths are the unstrained crystal's, and the bare levels the strained film's.", "bare_work_function_eV": 3.3}, "fit": "1 cell of BaAg₅(11-21) on 2 of ZnGeN₂(010), with [2-1-1-3] along [101], in 56.4 Å² and 126 atoms; the film is strained by +2.7% and +0.8% in the plane and −1.5% along its normal", "values": {"electron_barrier_eV": 1.5, "hole_barrier_eV": 1.76, "work_of_separation_J_per_m2": 1.66, "shortest_distance_across_A": 2.22, "interface_dipole_eV": -1.86}, "standard_errors": {}, "definitions": {"electron_barrier_eV": "The substrate's conduction edge less the Fermi level.", "hole_barrier_eV": "The Fermi level less the substrate's valence edge.", "work_of_separation_J_per_m2": "The energy to part the interface into two relaxed slabs, with the film still strained.", "shortest_distance_across_A": "The shortest distance between an atom of the substrate and one of the film.", "interface_dipole_eV": "How far joining raises the film's levels against the substrate's, from where a common vacuum level puts them."}, "search": ["the learned potential PET-MAD, with D3's dispersion, relaxed 64 placings of 4 pairs of endings, and has a work of separation of 1.67 J/m² for this one", "ZnGeN₂ ends, before relaxing and in one cell of its face, in ZnGeN₂, ZnGeN₂ at 1.7 Å", "BaAg₅ ends, before relaxing and in one cell of its face, in BaAg₄, Ag at 1.2 Å, BaAg₄ at 2.5 Å"], "other_endings": ["in the same DFT with ZnGeN₂ ending in another arrangement of the same planes, which ranks 0.10 J/m² behind: electron barrier 1.39 eV, hole barrier 1.88 eV, dipole −1.79 eV and work of separation 1.51 J/m², with a bare ionisation energy of 6.96 eV for ZnGeN₂ and Ag–N nearest across (its joined cell's furthest atom, of Ag, moved 0.67 Å)", "in the same DFT with BaAg₅ ending in Ag, BaAg₄ at 1.2 Å, Ag at 2.5 Å, which ranks 0.19 J/m² behind: electron barrier 1.40 eV, hole barrier 1.86 eV, dipole −1.72 eV and work of separation 1.47 J/m², with a bare work function of 3.34 eV for BaAg₅ and Ag–N nearest across (its joined cell's furthest atom, of Ba, moved 1.16 Å)"], "bonding": "shortest distance across 2.22 Å (Ag–N, the film's atom first); contacts within 1.17 times their covalent radii and 0.7 Å of both atoms' shortest: Ag–N 5.3 per nm² at 2.22–2.31 Å, Ag–Ge 3.5 per nm² at 2.61–2.69 Å, Ba–N 1.8 per nm² at 2.63 Å, Ag–Zn 3.5 per nm² at 2.63–2.86 Å, Ba–Zn 1.8 per nm² at 3.25 Å, Ba–Ge 1.8 per nm² at 3.26 Å", "structure": {"cell_A": [[5.182, 5.439, 0.0], [-5.182, 5.439, 0.0], [0.0, 0.0, 43.2]], "symbols": "N Zn Ge N N Ge Zn N N Zn Ge N N Ge Zn N N Zn Ge N N Ge Zn N N Zn Ge N N Ge Zn N N Zn Ge N N Ge Zn N N Zn Ge N N Ge Zn N N Zn Ge N N Ge Zn N N Zn Ge N N Ge Zn N N Zn Ge N N Ge Zn N N Zn Ge N N Ge Zn N N Zn Ge N N Ge Zn N N Zn Ge N N Ge Zn N Ag Ba Ag Ag Ag Ag Ag Ba Ag Ag Ag Ag Ag Ba Ag Ag Ag Ag Ag Ba Ag Ag Ag Ag Ag Ba Ag Ag Ag Ag", "substrate_atoms": 96, "positions_from_the_learned_potential_A": [[0.71, 3.04, 6.52], [-0.12, 4.74, 6.84], [2.37, 3.3, 6.93], [3.16, 4.91, 6.77], [-2.01, 7.62, 8.14], [-2.6, 5.86, 8.25], [-0.0, 2.22, 8.2], [-4.46, 5.79, 8.35], [3.31, 5.09, 9.78], [2.59, 3.19, 9.91], [-0.01, 10.46, 9.88], [0.55, 3.24, 9.96], [-4.62, 5.97, 11.38], [-0.0, 7.74, 11.47], [-2.59, 5.89, 11.48], [-1.86, 7.8, 11.57], [0.73, 3.08, 12.99], [0.0, 4.99, 13.07], [2.59, 3.14, 13.08], [3.15, 4.91, 13.18], [-2.03, 7.63, 14.59], [-2.59, 5.86, 14.68], [0.0, 2.27, 14.69], [-4.45, 5.8, 14.78], [3.32, 5.08, 16.2], [2.6, 3.17, 16.28], [-0.0, 10.46, 16.29], [0.56, 3.25, 16.39], [-4.62, 5.97, 17.8], [-0.0, 7.74, 17.89], [-2.59, 5.89, 17.9], [-1.86, 7.8, 17.99], [0.73, 3.08, 19.4], [0.0, 4.98, 19.48], [2.59, 3.13, 19.5], [3.16, 4.9, 19.56], [-2.03, 7.64, 21.02], [-2.59, 5.87, 21.06], [0.0, 2.27, 21.12], [-4.45, 5.8, 21.16], [3.34, 5.07, 22.55], [2.61, 3.19, 22.77], [0.03, 10.47, 22.68], [0.56, 3.27, 22.82], [-4.6, 6.01, 24.15], [0.04, 7.78, 24.46], [-2.63, 6.18, 24.06], [-1.82, 7.92, 24.51], [0.71, 8.48, 6.52], [-0.12, 10.18, 6.84], [-2.81, 3.3, 6.93], [-2.02, 4.91, 6.77], [-2.01, 2.18, 8.14], [2.58, 5.86, 8.25], [-0.0, 7.66, 8.2], [0.72, 5.79, 8.35], [-1.87, 5.09, 9.78], [-2.6, 3.19, 9.91], [-0.01, 5.02, 9.88], [0.55, 8.68, 9.96], [0.56, 5.97, 11.38], [-0.0, 2.3, 11.47], [2.6, 5.89, 11.48], [-1.86, 2.36, 11.57], [0.73, 8.52, 12.99], [0.0, 10.43, 13.07], [-2.59, 3.14, 13.08], [-2.03, 4.91, 13.18], [-2.03, 2.19, 14.59], [2.59, 5.86, 14.68], [0.0, 7.71, 14.69], [0.73, 5.8, 14.78], [-1.86, 5.08, 16.2], [-2.59, 3.17, 16.28], [-0.0, 5.02, 16.29], [0.56, 8.69, 16.39], [0.56, 5.97, 17.8], [-0.0, 2.3, 17.89], [2.6, 5.89, 17.9], [-1.86, 2.36, 17.99], [0.73, 8.52, 19.4], [0.0, 10.42, 19.47], [-2.59, 3.14, 19.5], [-2.02, 4.9, 19.58], [-2.04, 2.2, 21.01], [2.59, 5.86, 21.04], [0.01, 7.72, 21.13], [0.73, 5.8, 21.17], [-1.87, 5.09, 22.59], [-2.59, 3.21, 22.77], [-0.01, 5.02, 22.68], [0.55, 8.69, 22.84], [0.57, 6.0, 24.13], [-0.02, 2.37, 24.38], [2.47, 6.17, 23.89], [-1.85, 2.33, 24.43], [-0.66, 9.32, 36.68], [-0.66, 5.9, 36.07], [-4.15, 5.91, 35.84], [2.82, 5.91, 35.84], [1.86, 8.61, 35.8], [1.99, 3.17, 35.8], [-0.66, 2.47, 34.74], [-0.66, 9.82, 33.43], [1.02, 4.38, 33.47], [-2.34, 4.38, 33.47], [-3.25, 7.07, 33.45], [1.93, 7.07, 33.45], [-0.66, 6.34, 32.29], [-0.66, 2.81, 31.07], [1.07, 8.25, 31.07], [-2.39, 8.25, 31.07], [1.93, 5.53, 31.07], [-3.25, 5.53, 31.07], [4.52, 4.78, 29.87], [-0.57, 6.87, 28.6], [1.14, 1.24, 28.66], [2.79, 6.68, 28.66], [-3.21, 3.95, 28.74], [1.83, 4.05, 28.63], [-0.67, 3.08, 27.45], [4.46, 5.0, 26.22], [0.76, 5.02, 26.12], [-2.31, 5.23, 26.53], [1.89, 2.46, 26.27], [1.92, 8.02, 26.27]], "relaxed_positions_A": [[0.71, 3.04, 6.52], [-0.12, 4.74, 6.84], [2.37, 3.3, 6.93], [3.16, 4.91, 6.77], [-2.01, 7.62, 8.14], [-2.6, 5.86, 8.25], [-0.0, 2.22, 8.2], [-4.46, 5.79, 8.35], [3.31, 5.09, 9.78], [2.59, 3.19, 9.91], [-0.01, 10.46, 9.88], [0.55, 3.24, 9.96], [-4.62, 5.97, 11.38], [-0.0, 7.74, 11.47], [-2.59, 5.89, 11.48], [-1.86, 7.8, 11.57], [0.73, 3.08, 12.99], [0.0, 4.99, 13.07], [2.59, 3.14, 13.08], [3.15, 4.91, 13.18], [-2.03, 7.63, 14.59], [-2.59, 5.86, 14.68], [0.0, 2.27, 14.69], [-4.45, 5.8, 14.78], [3.32, 5.08, 16.2], [2.6, 3.17, 16.28], [-0.0, 10.46, 16.29], [0.56, 3.25, 16.39], [-4.62, 5.97, 17.8], [-0.0, 7.74, 17.89], [-2.59, 5.89, 17.9], [-1.86, 7.8, 17.99], [0.73, 3.08, 19.4], [0.0, 4.98, 19.48], [2.59, 3.13, 19.5], [3.16, 4.9, 19.57], [-2.03, 7.64, 21.02], [-2.59, 5.87, 21.06], [0.0, 2.27, 21.13], [-4.45, 5.8, 21.16], [3.34, 5.07, 22.55], [2.61, 3.2, 22.77], [0.03, 10.47, 22.68], [0.56, 3.27, 22.82], [-4.6, 6.01, 24.15], [0.03, 7.77, 24.47], [-2.63, 6.19, 24.08], [-1.83, 7.95, 24.52], [0.71, 8.48, 6.52], [-0.12, 10.18, 6.84], [-2.81, 3.3, 6.93], [-2.02, 4.91, 6.77], [-2.01, 2.18, 8.14], [2.58, 5.86, 8.25], [-0.0, 7.66, 8.2], [0.72, 5.79, 8.35], [-1.87, 5.09, 9.78], [-2.6, 3.19, 9.91], [-0.01, 5.02, 9.88], [0.55, 8.68, 9.96], [0.56, 5.97, 11.38], [-0.0, 2.3, 11.47], [2.6, 5.89, 11.48], [-1.86, 2.36, 11.57], [0.73, 8.52, 12.99], [0.0, 10.43, 13.07], [-2.59, 3.14, 13.08], [-2.03, 4.91, 13.18], [-2.03, 2.19, 14.59], [2.59, 5.86, 14.68], [0.0, 7.71, 14.69], [0.73, 5.8, 14.78], [-1.86, 5.08, 16.2], [-2.59, 3.17, 16.28], [-0.0, 5.02, 16.29], [0.56, 8.69, 16.39], [0.56, 5.97, 17.8], [-0.0, 2.3, 17.89], [2.6, 5.89, 17.9], [-1.86, 2.36, 17.99], [0.73, 8.52, 19.4], [0.01, 10.42, 19.48], [-2.59, 3.14, 19.5], [-2.02, 4.91, 19.58], [-2.04, 2.2, 21.01], [2.59, 5.87, 21.04], [0.01, 7.72, 21.14], [0.73, 5.8, 21.17], [-1.87, 5.1, 22.6], [-2.59, 3.22, 22.78], [-0.01, 5.02, 22.68], [0.55, 8.69, 22.85], [0.56, 5.99, 24.14], [-0.02, 2.37, 24.4], [2.47, 6.19, 23.9], [-1.86, 2.35, 24.45], [-0.64, 9.33, 36.7], [-0.64, 5.91, 36.08], [-4.12, 5.92, 35.86], [2.85, 5.92, 35.86], [1.88, 8.62, 35.82], [2.02, 3.18, 35.82], [-0.64, 2.48, 34.76], [-0.64, 9.83, 33.44], [1.04, 4.39, 33.48], [-2.31, 4.39, 33.48], [-3.23, 7.08, 33.47], [1.95, 7.08, 33.47], [-0.64, 6.34, 32.3], [-0.64, 2.82, 31.08], [1.09, 8.26, 31.08], [-2.37, 8.26, 31.08], [1.95, 5.54, 31.08], [-3.23, 5.54, 31.08], [4.53, 4.77, 29.86], [-0.55, 6.85, 28.61], [1.17, 1.22, 28.66], [2.82, 6.68, 28.67], [-3.22, 3.94, 28.73], [1.87, 4.04, 28.63], [-0.65, 3.05, 27.42], [4.44, 5.0, 26.19], [0.74, 5.0, 26.12], [-2.28, 5.2, 26.5], [1.91, 2.45, 26.28], [1.91, 8.03, 26.27]], "largest_force_eV_per_A": 0.03}, "run_times": ["structure search with the learned potential PET-MAD and D3 (126 atoms): 421 s on 16 vCPUs (AMD EPYC).", "r²SCAN+rVV10 potentials and edges of a bulk crystal in our DFT code (16 atoms): 10 s on 16 vCPUs (AMD EPYC).", "HSE06 band edges of a bulk crystal in our DFT code (16 atoms): 16 s on 16 vCPUs (AMD EPYC).", "r²SCAN+rVV10 relaxation of a slab in our DFT code, 7 runs (30 to 126 atoms): 22 to 181 s each on 16 vCPUs (AMD EPYC).", "r²SCAN+rVV10 single point of a slab in our DFT code, 7 runs (30 to 126 atoms): 28 to 404 s each on 16 vCPUs (AMD EPYC, Intel Xeon)."]}